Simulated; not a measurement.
{"material": "Fd-3m Si(110) on F-43m HoNiSb(110)", "family": "junctions of semiconductors and insulators", "design": {"substrate": "HoNiSb", "film": "Si", "fit": 1}, "method": "One abrupt interface between two stoichiometric slabs in vacuum, at 0 K, with the film strained to the substrate. Indices are on the axes of each space group's standard setting. Each crystal was relaxed beforehand in r²SCAN+rVV10 in VASP. The learned potential PET-MAD ranked its faces and endings, and with D3 chose the arrangement, and but for magnetic metals and some other magnets set the film's thinning and inner displacements and each slab's far face, which DFT holds as they are. r²SCAN+rVV10 in our DFT code (PAW, 480 eV, dipole correction) relaxed up to 6 Å on each side of the interface, and the same atoms of each slab alone, for up to three pairs of endings. The values are those of the pair with the highest work of separation less the cost of its two cuts, which is the potential's less what the bare slabs gain in DFT. Band edges are those of the unstrained bulk crystals in HSE06, plus any spin–orbit shift from r²SCAN in VASP, lined up by the atoms' potentials in each slab's middle, and followed to the interface along any field there.", "check_against_measurements": {"summary": "The valence offsets were compared with published measurements on 103 pairs, whatever face was measured, and the conduction offsets on 40, many of them derived from measured gaps. They were 0.91 and 0.93 eV off (root mean square). Half of the valence offsets were within 0.38 eV, but 19 missed by over 1 eV, and the worst by 3.9 eV. Sorted afterwards, those with a face that is said to be made neutral by a partly filled plane, or with a warning of a field, did no better than predicting no change, and those with a gap of over 6 eV were about 1.2 eV off. The work and the dipole are unchecked. About a fifth of the library was added after this comparison: most of its magnets, ordered alloys and semimetals, every crystal of over 24 atoms, and those with Pr, Nd or a noble gas.", "properties": {"valence offset": {"bar": "missed, with a mean error in a change of 0.92 eV, against a bar of 0.35 and 1.76 for predicting no change", "least_change_taken_as_resolved": "0.95 eV"}, "conduction offset": {"bar": "missed, with a mean error in a change of 0.70 eV, against a bar of 0.35 and 1.42 for predicting no change", "least_change_taken_as_resolved": "0.95 eV"}}}, "known_limit": "Where our DFT code holds a lanthanide's 4f shell in the core, it uses pslibrary's PAW files with an added f projector. That projector was set by agreement with VASP, so a repeat in VASP isn't wholly independent. Our DFT code often warns that a k-mesh, which is shifted off Γ, lacks the crystal's symmetry. For 107 bulk crystals with that warning, the HSE06 gaps were within 0.1 eV of VASP's. Its effect on the slabs is untested.", "warnings": ["The 4f electrons of Ho are held in the core, as for a trivalent atom, by pslibrary's PAW files with an added f projector that was set by agreement with VASP.", "Nothing tests how far the two crystals would react in time, or whether this interface could be grown. Other faces, endings or oxygen contents can give very different values."], "caution": "Some of these results are doubtful; see the notes after them.", "substrate": {"formula": "HoNiSb", "space_group": "F-43m", "lattice_lengths_A": [6.273, 6.273, 6.273], "face": "(110)", "cells_in_the_ending": 1, "outer_planes_before_relaxing": "HoNiSb, HoNiSb at 2.2 Å", "on_the_relaxed_bare_face": "each element's outermost atom lies at a depth of 0.0 Å for Sb, 0.1 Å for Ho and 0.3 Å for Ni", "hse06_gap_eV": 0.41, "r2scan_rvv10_gap_without_spin_orbit_coupling_eV": 0.39, "spin_orbit_coupling_included": true, "bare_ionisation_energy_eV": 3.88, "bare_electron_affinity_eV": 3.46}, "film": {"formula": "Si", "space_group": "Fd-3m", "lattice_lengths_A": [5.431, 5.431, 5.431], "face": "(110)", "cells_in_the_ending": 1, "outer_planes_before_relaxing": "Si₂, Si₂ at 1.9 Å", "note": "The lattice lengths are the unstrained crystal's, and the bare levels the strained film's.", "hse06_gap_eV": 1.12, "r2scan_rvv10_gap_without_spin_orbit_coupling_eV": 0.72, "spin_orbit_coupling_included": false, "bare_ionisation_energy_eV": 5.53, "bare_electron_affinity_eV": 4.41}, "fit": "4 cells of Si(110) on 3 of HoNiSb(110), with [1-10] along [1-1-2], in 83.5 Å² and 194 atoms; the film is strained by +0.0% and +0.0% in the plane and +0.1% along its normal", "values": {"valence_offset_eV": -0.3, "conduction_offset_eV": 0.4, "work_of_separation_J_per_m2": 2.23, "shortest_distance_across_A": 2.28, "interface_dipole_eV": 1.35, "alignment": "straddling (type I), with the lower conduction edge in HoNiSb and the higher valence edge in HoNiSb"}, "standard_errors": {}, "definitions": {"valence_offset_eV": "The film's valence edge less the substrate's.", "conduction_offset_eV": "The film's conduction edge less the substrate's.", "work_of_separation_J_per_m2": "The energy to part the interface into two relaxed slabs, with the film still strained.", "shortest_distance_across_A": "The shortest distance between an atom of the substrate and one of the film.", "interface_dipole_eV": "How far joining raises the film's levels against the substrate's, from where a common vacuum level puts them."}, "search": ["the learned potential PET-MAD, with D3's dispersion, relaxed 32 placings, and has a work of separation of 2.25 J/m² for this one", "HoNiSb ends, before relaxing and in one cell of its face, in HoNiSb, HoNiSb at 2.2 Å", "Si ends, before relaxing and in one cell of its face, in Si₂, Si₂ at 1.9 Å", "the far face of Si, away from the interface, is capped with hydrogen, which the count of atoms includes", "the potential has no spin, and was given Y in place of Ho"], "other_endings": [], "bonding": "shortest distance across 2.28 Å (Si–Ni, the film's atom first); contacts within 1.17 times their covalent radii and 0.7 Å of both atoms' shortest: Si–Ni 6.0 per nm² at 2.28–2.56 Å, Si–Sb 3.6 per nm² at 2.65–2.80 Å, Si–Ho 6.0 per nm² at 2.71–3.21 Å", "structure": {"cell_A": [[4.436, 6.273, 0.0], [-8.871, 6.273, 0.0], [0.0, 0.0, 60.48]], "symbols": "Ho Ni Sb Ho Ni Sb Ho Ni Sb Ho Ni Sb Ho Ni Sb Ho Ni Sb Ho Ni Sb Ho Ni Sb Ho Ni Sb Ho Ni Sb Ho Ni Sb Ho Ni Sb Ho Ni Sb Ho Ni Sb Ho Ni Sb Ho Ni Sb Ho Ni Sb Ho Ni Sb Ho Ni Sb Ho Ni Sb Ho Ni Sb Ho Ni Sb Ho Ni Sb Ho Ni Sb Ho Ni Sb Ho Ni Sb Ho Ni Sb Ho Ni Sb Ho Ni Sb Ho Ni Sb Si Si Si Si Si Si Si Si Si Si Si Si Si Si Si Si Si Si Si Si Si Si Si Si H H Si Si Si Si Si Si Si Si Si Si Si Si Si Si Si Si Si Si Si Si Si Si Si Si H H Si Si Si Si Si Si Si Si Si Si Si Si Si Si Si Si Si Si Si Si Si Si Si Si H H Si Si Si Si Si Si Si Si Si Si Si Si Si Si Si Si Si Si Si Si Si Si Si Si H H", "substrate_atoms": 90, "positions_from_the_learned_potential_A": [[-2.22, 9.46, 7.93], [-4.44, 7.77, 8.13], [-2.22, 6.34, 7.88], [-4.44, 6.27, 10.2], [-2.22, 10.95, 10.19], [-4.44, 9.42, 10.17], [-2.22, 9.41, 12.43], [-4.44, 7.84, 12.43], [-2.22, 6.27, 12.43], [-4.44, 6.27, 14.65], [-6.65, 4.7, 14.65], [-4.44, 9.41, 14.65], [-2.22, 9.41, 16.87], [-4.44, 7.84, 16.87], [-2.22, 6.27, 16.87], [-4.44, 6.27, 19.09], [-2.22, 10.98, 19.09], [-4.44, 9.41, 19.09], [-2.22, 9.41, 21.3], [-4.44, 7.84, 21.3], [-2.22, 6.27, 21.3], [-4.45, 6.28, 23.54], [-6.65, 4.71, 23.52], [-4.47, 9.41, 23.57], [-2.18, 9.4, 25.7], [-4.46, 7.81, 25.85], [-2.29, 6.26, 25.79], [-4.41, 6.33, 28.32], [-6.57, 4.73, 27.97], [-4.28, 9.44, 27.89], [2.21, 3.19, 7.93], [-0.0, 1.5, 8.13], [-6.65, 6.34, 7.88], [-4.44, 12.54, 10.2], [2.22, 4.68, 10.19], [-0.0, 3.15, 10.17], [-6.65, 9.41, 12.43], [0.0, 1.57, 12.43], [-6.65, 6.27, 12.43], [0.0, 0.0, 14.65], [2.22, 4.7, 14.65], [0.0, 3.14, 14.65], [2.22, 3.14, 16.87], [0.0, 1.57, 16.87], [-6.65, 6.27, 16.87], [0.0, 0.0, 19.09], [2.22, 4.7, 19.09], [0.0, 3.14, 19.09], [2.22, 3.14, 21.3], [0.0, 1.57, 21.3], [-6.65, 6.27, 21.3], [-8.84, 6.28, 23.54], [2.23, 4.69, 23.54], [0.03, 3.14, 23.56], [2.21, 3.22, 25.91], [0.04, 1.58, 25.8], [-6.62, 6.28, 25.85], [4.33, 6.24, 28.04], [2.17, 4.1, 29.06], [-0.1, 3.07, 28.05], [-2.22, 3.19, 7.93], [-0.0, 7.77, 8.13], [2.22, 6.34, 7.88], [0.0, 6.27, 10.2], [-2.22, 4.68, 10.19], [-4.44, 3.15, 10.17], [-2.22, 3.14, 12.43], [0.0, 7.84, 12.43], [2.22, 6.27, 12.43], [0.0, 6.27, 14.65], [-2.22, 4.7, 14.65], [0.0, 9.41, 14.65], [-2.22, 3.14, 16.87], [0.0, 7.84, 16.87], [2.22, 6.27, 16.87], [0.0, 6.27, 19.09], [-2.22, 4.7, 19.09], [-4.44, 3.14, 19.09], [-2.22, 3.14, 21.3], [0.0, 7.84, 21.3], [2.22, 6.27, 21.3], [-0.02, 6.27, 23.53], [-2.23, 4.71, 23.51], [-4.43, 3.14, 23.5], [-2.22, 3.14, 25.71], [-0.01, 7.85, 25.72], [2.23, 6.32, 25.68], [0.01, 6.19, 27.85], [-2.3, 4.71, 27.95], [-4.46, 3.16, 27.96], [-3.08, 5.7, 51.38], [-3.06, 8.04, 51.38], [0.25, 5.69, 49.48], [-1.96, 4.9, 49.48], [-3.07, 5.68, 47.56], [-3.07, 8.04, 47.56], [0.25, 5.68, 45.65], [-1.96, 4.9, 45.65], [-3.07, 5.68, 43.72], [-3.07, 8.03, 43.72], [0.25, 5.68, 41.8], [-1.96, 4.9, 41.8], [-3.07, 5.68, 39.88], [-3.07, 8.03, 39.88], [0.25, 5.68, 37.96], [-1.96, 4.9, 37.96], [-3.07, 5.68, 36.04], [-3.07, 8.03, 36.04], [0.13, 5.74, 34.21], [-2.06, 4.91, 34.07], [-3.07, 5.66, 32.03], [-2.98, 7.99, 32.12], [0.71, 5.49, 30.38], [-1.74, 5.02, 30.14], [-2.37, 5.2, 52.6], [-3.77, 8.54, 52.6], [1.35, 2.56, 51.38], [1.37, 4.9, 51.38], [-4.18, 8.83, 49.48], [-6.4, 8.04, 49.48], [1.36, 2.55, 47.56], [1.37, 4.9, 47.56], [-4.18, 8.82, 45.65], [-6.4, 8.03, 45.65], [1.36, 2.54, 43.72], [1.36, 4.9, 43.72], [-4.18, 8.82, 41.8], [-6.4, 8.03, 41.8], [1.36, 2.54, 39.88], [1.36, 4.9, 39.88], [-4.18, 8.82, 37.96], [-6.4, 8.03, 37.96], [1.36, 2.54, 36.04], [1.36, 4.9, 36.04], [-4.11, 8.8, 34.08], [-6.32, 7.99, 34.16], [1.38, 2.53, 32.34], [1.37, 4.88, 32.49], [-4.45, 8.75, 30.46], [-6.69, 8.14, 30.26], [-6.81, 8.33, 52.6], [0.67, 5.4, 52.6], [-0.86, 8.83, 51.38], [-5.28, 4.9, 51.38], [-1.96, 2.55, 49.48], [0.26, 8.04, 49.48], [-0.85, 8.82, 47.56], [-5.29, 4.9, 47.56], [-1.96, 2.54, 45.65], [0.25, 8.03, 45.65], [-0.86, 8.82, 43.72], [-5.29, 4.9, 43.72], [-1.96, 2.54, 41.8], [0.25, 8.03, 41.8], [-0.86, 8.82, 39.88], [-5.29, 4.9, 39.88], [-1.96, 2.54, 37.96], [0.25, 8.03, 37.96], [-0.86, 8.82, 36.04], [-5.29, 4.9, 36.04], [-2.0, 2.57, 34.13], [0.21, 8.08, 34.07], [-0.78, 8.83, 32.02], [-5.39, 4.94, 31.95], [-1.68, 2.66, 30.3], [0.6, 7.99, 30.21], [-0.16, 8.33, 52.6], [-5.99, 5.4, 52.6], [3.57, 5.7, 51.38], [-0.84, 1.76, 51.38], [-6.4, 5.69, 49.48], [-4.18, 11.18, 49.48], [3.58, 5.68, 47.56], [-0.85, 1.76, 47.56], [-6.4, 5.68, 45.65], [-4.18, 11.17, 45.65], [3.58, 5.68, 43.72], [-0.86, 1.76, 43.72], [-6.4, 5.68, 41.8], [-4.18, 11.17, 41.8], [3.58, 5.68, 39.88], [-0.86, 1.76, 39.88], [-6.4, 5.68, 37.96], [-4.18, 11.17, 37.96], [3.58, 5.68, 36.04], [-0.86, 1.76, 36.04], [-6.32, 5.65, 34.06], [-4.1, 11.15, 34.19], [3.51, 5.72, 32.47], [-0.81, 1.77, 32.29], [-6.85, 5.65, 30.06], [-4.79, 11.05, 30.48], [-4.59, 11.47, 52.6], [-1.55, 2.26, 52.6]], "relaxed_positions_A": [[-2.22, 9.46, 7.93], [-4.44, 7.77, 8.13], [-2.22, 6.34, 7.88], [-4.44, 6.27, 10.2], [-2.22, 10.95, 10.19], [-4.44, 9.42, 10.17], [-2.22, 9.41, 12.43], [-4.44, 7.84, 12.43], [-2.22, 6.27, 12.43], [-4.44, 6.27, 14.65], [-6.65, 4.7, 14.65], [-4.44, 9.41, 14.65], [-2.22, 9.41, 16.87], [-4.44, 7.84, 16.87], [-2.22, 6.27, 16.87], [-4.44, 6.27, 19.09], [-2.22, 10.98, 19.09], [-4.44, 9.41, 19.09], [-2.22, 9.41, 21.3], [-4.44, 7.84, 21.3], [-2.22, 6.27, 21.3], [-4.45, 6.29, 23.52], [-6.65, 4.72, 23.5], [-4.46, 9.42, 23.54], [-2.17, 9.41, 25.65], [-4.45, 7.85, 25.8], [-2.29, 6.28, 25.74], [-4.44, 6.33, 28.22], [-6.58, 4.74, 27.89], [-4.26, 9.45, 27.83], [2.21, 3.19, 7.93], [-0.0, 1.5, 8.13], [-6.65, 6.34, 7.88], [-4.44, 12.54, 10.2], [2.22, 4.68, 10.19], [-0.0, 3.15, 10.17], [-6.65, 9.41, 12.43], [0.0, 1.57, 12.43], [-6.65, 6.27, 12.43], [0.0, 0.0, 14.65], [2.22, 4.7, 14.65], [0.0, 3.14, 14.65], [2.22, 3.14, 16.87], [0.0, 1.57, 16.87], [-6.65, 6.27, 16.87], [0.0, 0.0, 19.09], [2.22, 4.7, 19.09], [0.0, 3.14, 19.09], [2.22, 3.14, 21.3], [0.0, 1.57, 21.3], [-6.65, 6.27, 21.3], [-8.85, 6.29, 23.53], [2.23, 4.69, 23.53], [0.03, 3.15, 23.54], [2.21, 3.21, 25.88], [0.04, 1.6, 25.79], [-6.62, 6.3, 25.8], [4.41, 6.25, 28.02], [2.13, 4.1, 29.0], [-0.14, 3.1, 27.99], [-2.22, 3.19, 7.93], [-0.0, 7.77, 8.13], [2.22, 6.34, 7.88], [0.0, 6.27, 10.2], [-2.22, 4.68, 10.19], [-4.44, 3.15, 10.17], [-2.22, 3.14, 12.43], [0.0, 7.84, 12.43], [2.22, 6.27, 12.43], [0.0, 6.27, 14.65], [-2.22, 4.7, 14.65], [0.0, 9.41, 14.65], [-2.22, 3.14, 16.87], [0.0, 7.84, 16.87], [2.22, 6.27, 16.87], [0.0, 6.27, 19.09], [-2.22, 4.7, 19.09], [-4.44, 3.14, 19.09], [-2.22, 3.14, 21.3], [0.0, 7.84, 21.3], [2.22, 6.27, 21.3], [-0.01, 6.28, 23.52], [-2.22, 4.72, 23.5], [-4.43, 3.15, 23.48], [-2.23, 3.15, 25.67], [-0.01, 7.88, 25.7], [2.24, 6.33, 25.67], [-0.0, 6.21, 27.82], [-2.32, 4.76, 27.86], [-4.45, 3.19, 27.87], [-3.09, 5.66, 51.36], [-3.07, 8.0, 51.36], [0.25, 5.65, 49.45], [-1.97, 4.87, 49.46], [-3.08, 5.65, 47.54], [-3.08, 8.0, 47.54], [0.24, 5.65, 45.62], [-1.97, 4.86, 45.62], [-3.08, 5.65, 43.7], [-3.08, 8.0, 43.7], [0.24, 5.65, 41.78], [-1.97, 4.86, 41.78], [-3.08, 5.65, 39.86], [-3.08, 8.0, 39.86], [0.24, 5.65, 37.93], [-1.97, 4.86, 37.93], [-3.08, 5.65, 36.01], [-3.08, 8.0, 36.01], [0.11, 5.69, 34.17], [-2.09, 4.87, 34.04], [-3.08, 5.62, 31.98], [-2.98, 7.95, 32.08], [0.68, 5.44, 30.32], [-1.78, 4.99, 30.06], [-2.38, 5.16, 52.58], [-3.78, 8.5, 52.58], [1.34, 2.52, 51.36], [1.36, 4.86, 51.36], [-4.19, 8.79, 49.45], [-6.4, 8.0, 49.46], [1.35, 2.51, 47.54], [1.36, 4.86, 47.54], [-4.19, 8.78, 45.62], [-6.41, 8.0, 45.62], [1.35, 2.51, 43.7], [1.35, 4.86, 43.7], [-4.19, 8.78, 41.78], [-6.41, 8.0, 41.78], [1.35, 2.51, 39.86], [1.35, 4.86, 39.86], [-4.19, 8.78, 37.93], [-6.41, 8.0, 37.93], [1.35, 2.51, 36.01], [1.35, 4.86, 36.01], [-4.11, 8.76, 34.04], [-6.34, 7.96, 34.13], [1.39, 2.47, 32.28], [1.34, 4.83, 32.44], [-4.43, 8.71, 30.37], [-6.7, 8.1, 30.17], [-6.82, 8.3, 52.58], [0.66, 5.37, 52.58], [-0.87, 8.8, 51.36], [-5.29, 4.86, 51.36], [-1.97, 2.52, 49.45], [0.25, 8.0, 49.46], [-0.86, 8.79, 47.54], [-5.3, 4.86, 47.54], [-1.97, 2.51, 45.62], [0.24, 8.0, 45.62], [-0.86, 8.78, 43.7], [-5.3, 4.86, 43.7], [-1.97, 2.51, 41.78], [0.24, 8.0, 41.78], [-0.86, 8.78, 39.86], [-5.3, 4.86, 39.86], [-1.97, 2.51, 37.93], [0.24, 8.0, 37.93], [-0.86, 8.78, 36.01], [-5.3, 4.86, 36.01], [-2.01, 2.53, 34.11], [0.21, 8.04, 34.04], [-0.77, 8.79, 31.98], [-5.41, 4.9, 31.92], [-1.69, 2.64, 30.28], [0.58, 7.96, 30.15], [-0.17, 8.3, 52.58], [-6.0, 5.37, 52.58], [3.56, 5.66, 51.36], [-0.85, 1.73, 51.36], [-6.41, 5.65, 49.45], [-4.19, 11.14, 49.46], [3.57, 5.65, 47.54], [-0.86, 1.73, 47.54], [-6.41, 5.65, 45.62], [-4.19, 11.13, 45.62], [3.57, 5.65, 43.7], [-0.86, 1.72, 43.7], [-6.41, 5.65, 41.78], [-4.19, 11.13, 41.78], [3.57, 5.65, 39.86], [-0.86, 1.72, 39.86], [-6.41, 5.65, 37.93], [-4.19, 11.13, 37.93], [3.57, 5.65, 36.01], [-0.86, 1.72, 36.01], [-6.33, 5.61, 34.02], [-4.11, 11.11, 34.16], [3.49, 5.67, 32.44], [-0.82, 1.73, 32.26], [-6.85, 5.6, 30.01], [-4.8, 11.0, 30.44], [-4.6, 11.44, 52.58], [-1.56, 2.23, 52.58]], "largest_force_eV_per_A": 0.027}, "notes_on_the_results": {"warnings": ["Alone, the slab of Si has states deep in its gap, as a face that isn't fully reconstructed does. Its bare levels, the dipole and the work may therefore be far from a real surface's, and so may the line-up where the crystals hardly bond.", "The joined cell has rearranged, moving an atom of Ni in HoNiSb by 1.2 Å, and another search could end elsewhere."]}, "run_times": ["structure search with the learned potential PET-MAD and D3 (194 atoms): 529 s on 16 vCPUs (AMD EPYC).", "r²SCAN+rVV10 potentials and edges of a bulk crystal in our DFT code, 2 runs (2 to 3 atoms): 5 to 6 s each on 16 vCPUs (AMD EPYC, Intel Xeon).", "HSE06 band edges of a bulk crystal in our DFT code (3 atoms): 23 s on 16 vCPUs (AMD EPYC).", "HSE06 band edges of a bulk crystal in our DFT code (2 atoms): 6 s on 16 vCPUs (Intel Xeon).", "r²SCAN+rVV10 relaxation of a slab in our DFT code, 3 runs (90 to 194 atoms): 54 to 906 s each on 16 vCPUs (AMD EPYC, Intel Xeon).", "r²SCAN+rVV10 single point of a slab in our DFT code, 3 runs (90 to 194 atoms): 97 to 353 s each on 16 vCPUs (AMD EPYC, Intel Xeon)."]}